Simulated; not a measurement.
{"material": "F-43m GaP(100) on I-42d AgAlSe₂(101)", "family": "junctions of semiconductors and insulators", "design": {"substrate": "AgAlSe2", "film": "GaP", "fit": 1}, "method": "One abrupt interface between two stoichiometric slabs in vacuum, at 0 K, with the film strained to the substrate. Indices are on the axes of each space group's standard setting. Each crystal was relaxed beforehand in r²SCAN+rVV10 in VASP. The learned potential PET-MAD ranked its faces and endings, and with D3 chose the arrangement, and but for magnetic metals and some other magnets set the film's thinning and inner displacements and each slab's far face, which DFT holds as they are. r²SCAN+rVV10 in our DFT code (PAW, 480 eV, dipole correction) relaxed up to 6 Å on each side of the interface, and the same atoms of each slab alone, for up to three pairs of endings. The values are those of the pair with the highest work of separation less the cost of its two cuts, which is the potential's less what the bare slabs gain in DFT. Band edges are those of the unstrained bulk crystals in HSE06, plus any spin–orbit shift from r²SCAN in VASP, lined up by the atoms' potentials in each slab's middle, and followed to the interface along any field there.", "check_against_measurements": {"summary": "The valence offsets were compared with published measurements on 103 pairs, whatever face was measured, and the conduction offsets on 40, many of them derived from measured gaps. They were 0.91 and 0.93 eV off (root mean square). Half of the valence offsets were within 0.38 eV, but 19 missed by over 1 eV, and the worst by 3.9 eV. Sorted afterwards, those with a face that is said to be made neutral by a partly filled plane, or with a warning of a field, did no better than predicting no change, and those with a gap of over 6 eV were about 1.2 eV off. The work and the dipole are unchecked. About a fifth of the library was added after this comparison: most of its magnets, ordered alloys and semimetals, every crystal of over 24 atoms, and those with Pr, Nd or a noble gas.", "properties": {"valence offset": {"bar": "missed, with a mean error in a change of 0.92 eV, against a bar of 0.35 and 1.76 for predicting no change", "least_change_taken_as_resolved": "0.95 eV"}, "conduction offset": {"bar": "missed, with a mean error in a change of 0.70 eV, against a bar of 0.35 and 1.42 for predicting no change", "least_change_taken_as_resolved": "0.95 eV"}}}, "known_limit": "Our DFT code often warns that a k-mesh, which is shifted off Γ, lacks the crystal's symmetry. For 107 bulk crystals with that warning, the HSE06 gaps were within 0.1 eV of VASP's. Its effect on the slabs is untested.", "warnings": ["Nothing tests how far the two crystals would react in time, or whether this interface could be grown. Other faces, endings or oxygen contents can give very different values."], "caution": "Some of these results are doubtful; see the notes after them.", "substrate": {"formula": "AgAlSe2", "space_group": "I-42d", "lattice_lengths_A": [5.976, 5.976, 10.875], "face": "(101)", "cells_in_the_ending": 1, "outer_planes_before_relaxing": "Ag, Se at 0.7 Å, Ag at 1.3 Å, Se at 2.2 Å", "on_the_relaxed_bare_face": "each element's outermost atom lies at a depth of 0.0 Å for Se, 0.6 Å for Ag and 2.1 Å for Al", "hse06_gap_eV": 2.31, "r2scan_rvv10_gap_without_spin_orbit_coupling_eV": 1.78, "spin_orbit_coupling_included": true, "bare_ionisation_energy_eV": 6.17, "bare_electron_affinity_eV": 3.85}, "film": {"formula": "GaP", "space_group": "F-43m", "lattice_lengths_A": [5.434, 5.434, 5.434], "face": "(100)", "cells_in_the_ending": 2, "outer_planes_before_relaxing": "Ga, P₂ at 1.4 Å, Ga₂ at 2.7 Å", "on_the_relaxed_bare_face": "each element's outermost atom lies at a depth of 0.0 Å for Ga and 0.2 Å for P", "note": "The lattice lengths are the unstrained crystal's, and the bare levels the strained film's.", "hse06_gap_eV": 2.21, "r2scan_rvv10_gap_without_spin_orbit_coupling_eV": 1.79, "spin_orbit_coupling_included": true, "bare_ionisation_energy_eV": 5.3, "bare_electron_affinity_eV": 3.08}, "fit": "10 cells of GaP(100) on 4 of AgAlSe₂(101), with [02-1] along [010], in 148.3 Å² and 268 atoms; the film is strained by +2.1% and −1.6% in the plane and −0.2% along its normal", "values": {"valence_offset_eV": 0.64, "conduction_offset_eV": 0.54, "work_of_separation_J_per_m2": 0.81, "shortest_distance_across_A": 2.31, "interface_dipole_eV": -0.23, "alignment": "staggered (type II), with the lower conduction edge in AgAlSe₂ and the higher valence edge in GaP"}, "standard_errors": {}, "definitions": {"valence_offset_eV": "The film's valence edge less the substrate's.", "conduction_offset_eV": "The film's conduction edge less the substrate's.", "work_of_separation_J_per_m2": "The energy to part the interface into two relaxed slabs, with the film still strained.", "shortest_distance_across_A": "The shortest distance between an atom of the substrate and one of the film.", "interface_dipole_eV": "How far joining raises the film's levels against the substrate's, from where a common vacuum level puts them."}, "search": ["the learned potential PET-MAD, with D3's dispersion, relaxed 64 placings of 4 pairs of endings, and has a work of separation of 0.83 J/m² for this one", "AgAlSe₂ ends, before relaxing and in one cell of its face, in Ag, Se at 0.7 Å, Ag at 1.3 Å, Se at 2.2 Å", "GaP(100) is made neutral by a partly filled outer plane, and ends, before relaxing and in 2 cells of its face, in Ga, P₂ at 1.4 Å, Ga₂ at 2.7 Å"], "other_endings": ["in the same DFT with GaP ending in P, Ga₂ at 1.4 Å, P₂ at 2.7 Å, which ranks 0.09 J/m² behind: valence offset −0.24 eV, conduction offset −0.34 eV, dipole +0.30 eV and work of separation 1.08 J/m², with a bare ionisation energy of 6.70 eV for GaP and P–Se nearest across (its joined cell's furthest atom, of Ag, moved 2.04 Å; less sure, for states deep in a bare slab's gap, a rearranged joined cell and the start of a reaction or of mixing)", "in the same DFT with AgAlSe₂ ending in Se, Al at 0.5 Å, Se at 1.1 Å, Al at 1.8 Å, which ranks 0.39 J/m² behind: valence offset +0.10 eV, conduction offset +0.00 eV, dipole −1.00 eV and work of separation 0.42 J/m², with a bare ionisation energy of 6.39 eV for AgAlSe₂ and Ga–Se nearest across (its joined cell's furthest atom, of Al, moved 0.90 Å)"], "bonding": "shortest distance across 2.31 Å (Ga–Se, the film's atom first); contacts within 1.17 times their covalent radii and 0.7 Å of both atoms' shortest: Ga–Se 2.7 per nm² at 2.31–2.43 Å, P–Ag 6.7 per nm² at 2.43–2.61 Å, Ga–Ag 2.0 per nm² at 2.49–2.93 Å", "structure": {"cell_A": [[-11.952, 0.0, 0.0], [0.0, -12.409, 0.0], [0.0, 0.0, 51.84]], "symbols": "Se Al Se Al Se Ag Se Ag Se Al Se Al Se Ag Se Ag Se Al Se Al Se Ag Se Ag Se Al Se Al Se Ag Se Ag Se Al Se Al Se Ag Se Ag Se Al Se Al Se Ag Se Ag Se Al Se Al Se Ag Se Ag Se Al Se Al Se Ag Se Ag Se Al Se Al Se Ag Se Ag Se Al Se Al Se Ag Se Ag Se Al Se Al Se Ag Se Ag Se Al Se Al Se Ag Se Ag Se Al Se Al Se Ag Se Ag Se Al Se Al Se Ag Se Ag Se Al Se Al Se Ag Se Ag Se Al Se Al Se Ag Se Ag Ga P P Ga Ga P P Ga Ga P P Ga Ga P P Ga Ga P P Ga Ga P P Ga Ga P P Ga Ga P P Ga Ga P P Ga Ga P P Ga Ga P P Ga Ga P P Ga Ga P P Ga Ga P P Ga Ga P P Ga Ga P P Ga Ga P P Ga Ga P P Ga Ga P P Ga Ga P P Ga Ga P P Ga Ga P P Ga Ga P P Ga Ga P P Ga Ga P P Ga Ga P P Ga Ga P P Ga Ga P P Ga Ga P P Ga Ga P P Ga Ga P P Ga Ga P P Ga Ga P P Ga Ga P P Ga Ga P P Ga", "substrate_atoms": 128, "positions_from_the_learned_potential_A": [[-7.38, -5.68, 6.68], [-6.35, -3.95, 7.79], [-1.33, -1.84, 7.51], [-5.95, -0.06, 8.34], [-4.34, -4.32, 8.93], [-2.82, -2.23, 9.64], [-4.71, -0.51, 10.36], [-5.96, -4.8, 10.95], [-1.49, -2.8, 11.85], [-5.98, -0.99, 12.32], [-4.26, -5.28, 12.97], [-2.99, -3.37, 13.63], [-4.48, -1.57, 14.09], [-5.98, -5.76, 14.93], [-7.69, -3.85, 15.59], [-5.98, -1.93, 16.24], [-4.48, -6.12, 17.09], [-2.99, -4.32, 17.55], [-4.26, -2.41, 18.21], [-2.99, -0.5, 18.86], [-7.47, -4.89, 19.33], [-5.98, -2.88, 20.17], [-1.71, -0.97, 20.83], [-3.17, -5.13, 21.33], [-4.48, -3.1, 22.29], [-2.89, -1.4, 22.84], [-7.06, -5.74, 23.5], [-5.73, -3.84, 24.16], [-1.34, -1.77, 24.59], [-9.15, -5.76, 24.9], [-3.96, -4.24, 25.72], [-2.78, -2.06, 26.87], [-4.39, -11.88, 6.68], [-3.36, -10.16, 7.79], [-10.3, -8.04, 7.51], [-2.96, -6.27, 8.34], [-1.35, -10.52, 8.93], [-11.78, -8.43, 9.64], [-1.72, -6.72, 10.36], [-2.98, -11.0, 10.95], [-10.46, -9.0, 11.85], [-2.99, -7.2, 12.32], [-1.28, -11.49, 12.97], [0.0, -9.58, 13.63], [-1.49, -7.77, 14.09], [-2.99, -11.96, 14.93], [-4.7, -10.05, 15.59], [-2.99, -8.14, 16.24], [-1.49, -12.33, 17.09], [-11.95, -10.52, 17.55], [-1.28, -8.61, 18.21], [0.0, -6.7, 18.86], [-4.48, -11.1, 19.33], [-2.99, -9.08, 20.17], [-10.68, -7.17, 20.83], [-11.82, -11.59, 21.58], [-1.46, -9.49, 22.18], [-0.09, -7.62, 22.69], [-4.17, -11.88, 23.42], [-2.88, -9.94, 24.05], [-10.5, -8.08, 24.41], [-5.71, -0.1, 25.37], [-1.1, -10.07, 25.59], [-0.59, -7.68, 26.91], [-1.41, -5.68, 6.68], [-0.37, -3.95, 7.79], [-7.31, -1.84, 7.51], [-11.92, -0.06, 8.34], [-10.31, -4.32, 8.93], [-8.79, -2.23, 9.64], [-10.68, -0.51, 10.36], [-11.94, -4.8, 10.95], [-7.47, -2.8, 11.85], [0.0, -0.99, 12.32], [-10.24, -5.28, 12.97], [-8.96, -3.37, 13.63], [-10.46, -1.57, 14.09], [0.0, -5.76, 14.93], [-1.71, -3.85, 15.59], [-0.0, -1.93, 16.24], [-10.46, -6.12, 17.09], [-8.96, -4.32, 17.55], [-10.24, -2.41, 18.21], [-8.96, -0.5, 18.86], [-1.49, -4.89, 19.33], [0.0, -2.88, 20.17], [-7.69, -0.97, 20.83], [-8.91, -5.3, 21.57], [-10.45, -3.29, 22.37], [-8.94, -1.47, 22.87], [-1.45, -5.74, 23.22], [-0.22, -3.8, 24.01], [-7.38, -2.19, 24.77], [-2.73, -6.63, 25.39], [-11.33, -4.91, 25.93], [-7.64, -4.03, 26.82], [-10.37, -11.88, 6.68], [-9.34, -10.16, 7.79], [-4.32, -8.04, 7.51], [-8.94, -6.27, 8.34], [-7.33, -10.52, 8.93], [-5.8, -8.43, 9.64], [-7.7, -6.72, 10.36], [-8.95, -11.0, 10.95], [-4.48, -9.0, 11.85], [-8.96, -7.2, 12.32], [-7.25, -11.49, 12.97], [-5.98, -9.58, 13.63], [-7.47, -7.77, 14.09], [-8.96, -11.96, 14.93], [-10.68, -10.05, 15.59], [-8.96, -8.14, 16.24], [-7.47, -12.33, 17.09], [-5.98, -10.52, 17.55], [-7.25, -8.61, 18.21], [-5.98, -6.7, 18.86], [-10.46, -11.1, 19.33], [-8.96, -9.08, 20.17], [-4.7, -7.17, 20.83], [-5.94, -11.52, 21.49], [-7.44, -9.48, 22.25], [-5.9, -7.75, 22.84], [-10.27, -12.06, 23.66], [-9.16, -9.95, 23.86], [-4.58, -8.43, 24.75], [-9.81, -11.64, 27.18], [-8.04, -10.13, 25.93], [-5.49, -10.28, 27.01], [-2.82, -8.42, 45.16], [-3.5, -10.49, 45.05], [-11.71, -11.3, 45.05], [-5.22, -9.66, 43.58], [-1.63, -10.9, 43.59], [-1.03, -9.04, 42.22], [-2.22, -0.35, 42.22], [-0.43, -0.97, 40.85], [-4.02, -12.14, 40.85], [-3.42, -10.28, 39.52], [-11.79, -11.52, 39.52], [-2.82, -2.21, 38.14], [-1.63, -10.9, 38.14], [-1.03, -9.04, 36.81], [-2.23, -0.35, 36.81], [-2.82, -8.42, 35.43], [-4.02, -12.14, 35.43], [-3.42, -10.28, 34.09], [-11.79, -11.52, 34.09], [-2.82, -2.22, 32.7], [-1.62, -10.87, 32.7], [-1.09, -9.01, 31.31], [-2.2, -0.34, 31.42], [-0.41, -0.98, 30.04], [-11.2, -9.66, 30.0], [-3.64, -10.31, 28.64], [-11.71, -11.57, 28.68], [-1.66, -10.85, 27.7], [-5.21, -3.45, 45.16], [-5.89, -5.52, 45.05], [-2.15, -6.34, 45.05], [-7.61, -4.69, 43.58], [-4.02, -5.94, 43.59], [-3.43, -4.08, 42.22], [-4.61, -7.8, 42.22], [-2.82, -8.42, 40.85], [-6.41, -7.17, 40.85], [-5.81, -5.31, 39.52], [-2.23, -6.55, 39.52], [-5.21, -9.66, 38.14], [-4.02, -5.93, 38.14], [-3.42, -4.07, 36.81], [-4.62, -7.79, 36.81], [-5.21, -3.45, 35.43], [-6.41, -7.17, 35.43], [-5.81, -5.31, 34.09], [-2.23, -6.55, 34.09], [-5.2, -9.63, 32.72], [-4.0, -5.91, 32.72], [-3.42, -4.08, 31.33], [-4.61, -7.75, 31.39], [-2.91, -8.38, 29.89], [-1.64, -4.69, 29.91], [-6.14, -5.23, 28.63], [-2.23, -6.58, 28.44], [-4.17, -5.64, 27.67], [-9.99, -5.93, 45.16], [-10.67, -8.01, 45.05], [-6.93, -8.82, 45.05], [-0.44, -7.17, 43.58], [-8.8, -8.42, 43.59], [-8.21, -6.56, 42.22], [-9.39, -10.28, 42.22], [-7.6, -10.9, 40.85], [-11.19, -9.66, 40.85], [-10.59, -7.79, 39.52], [-7.01, -9.04, 39.52], [-10.0, -12.14, 38.14], [-8.8, -8.42, 38.14], [-8.2, -6.55, 36.81], [-9.4, -10.28, 36.81], [-10.0, -5.93, 35.43], [-11.19, -9.66, 35.43], [-10.59, -7.79, 34.09], [-7.01, -9.04, 34.09], [-10.0, -12.14, 32.73], [-8.81, -8.43, 32.73], [-8.24, -6.55, 31.44], [-9.43, -10.28, 31.42], [-7.59, -10.89, 30.11], [-6.43, -7.09, 30.08], [-10.66, -7.82, 28.55], [-6.79, -9.04, 28.86], [-8.74, -8.75, 27.79], [-0.43, -0.97, 45.16], [-1.11, -3.04, 45.05], [-9.32, -3.86, 45.05], [-2.83, -2.21, 43.58], [-11.19, -3.46, 43.59], [-10.6, -1.6, 42.22], [-11.78, -5.32, 42.22], [-9.99, -5.93, 40.85], [-1.63, -4.69, 40.85], [-1.03, -2.83, 39.52], [-9.4, -4.07, 39.52], [-0.43, -7.17, 38.14], [-11.19, -3.45, 38.14], [-10.59, -1.59, 36.81], [-11.79, -5.31, 36.81], [-0.43, -0.97, 35.43], [-1.63, -4.69, 35.43], [-1.03, -2.83, 34.09], [-9.4, -4.07, 34.09], [-0.44, -7.18, 32.69], [-11.2, -3.48, 32.7], [-10.59, -1.6, 31.42], [-11.79, -5.34, 31.31], [-9.96, -5.98, 29.95], [-8.75, -2.18, 30.1], [-1.15, -2.73, 28.63], [-9.21, -4.04, 28.75], [-11.18, -3.55, 27.85], [-7.6, -10.9, 45.16], [-8.28, -0.56, 45.05], [-4.54, -1.38, 45.05], [-10.0, -12.14, 43.58], [-6.41, -0.97, 43.59], [-5.82, -11.52, 42.22], [-7.0, -2.83, 42.22], [-5.21, -3.45, 40.85], [-8.8, -2.21, 40.85], [-8.2, -0.35, 39.52], [-4.62, -1.59, 39.52], [-7.6, -4.69, 38.14], [-6.41, -0.97, 38.14], [-5.81, -11.52, 36.81], [-7.01, -2.83, 36.81], [-7.6, -10.9, 35.43], [-8.8, -2.21, 35.43], [-8.2, -0.35, 34.09], [-4.62, -1.59, 34.09], [-7.6, -4.68, 32.73], [-6.4, -0.96, 32.75], [-5.78, -11.52, 31.45], [-6.96, -2.82, 31.44], [-5.24, -3.44, 29.96], [-4.0, -12.17, 30.06], [-8.24, -0.32, 28.76], [-4.47, -1.61, 28.66], [-6.24, -0.54, 27.73]], "relaxed_positions_A": [[-7.38, -5.68, 6.68], [-6.35, -3.95, 7.79], [-1.33, -1.84, 7.51], [-5.95, -0.06, 8.34], [-4.34, -4.32, 8.93], [-2.82, -2.23, 9.64], [-4.71, -0.51, 10.36], [-5.96, -4.8, 10.95], [-1.49, -2.8, 11.85], [-5.98, -0.99, 12.32], [-4.26, -5.28, 12.97], [-2.99, -3.37, 13.63], [-4.48, -1.57, 14.09], [-5.98, -5.76, 14.93], [-7.69, -3.85, 15.59], [-5.98, -1.93, 16.24], [-4.48, -6.12, 17.09], [-2.99, -4.32, 17.55], [-4.26, -2.41, 18.21], [-2.99, -0.5, 18.86], [-7.47, -4.89, 19.33], [-5.98, -2.88, 20.17], [-1.71, -0.97, 20.83], [-3.19, -5.1, 21.33], [-4.49, -3.08, 22.32], [-2.88, -1.4, 22.85], [-7.05, -5.71, 23.53], [-5.74, -3.81, 24.21], [-1.33, -1.76, 24.6], [-9.16, -5.79, 24.91], [-3.93, -4.25, 25.72], [-2.86, -2.0, 26.85], [-4.39, -11.88, 6.68], [-3.36, -10.16, 7.79], [-10.3, -8.04, 7.51], [-2.96, -6.27, 8.34], [-1.35, -10.52, 8.93], [-11.78, -8.43, 9.64], [-1.72, -6.72, 10.36], [-2.98, -11.0, 10.95], [-10.46, -9.0, 11.85], [-2.99, -7.2, 12.32], [-1.28, -11.49, 12.97], [0.0, -9.58, 13.63], [-1.49, -7.77, 14.09], [-2.99, -11.96, 14.93], [-4.7, -10.05, 15.59], [-2.99, -8.14, 16.24], [-1.49, -12.33, 17.09], [-11.95, -10.52, 17.55], [-1.28, -8.61, 18.21], [0.0, -6.7, 18.86], [-4.48, -11.1, 19.33], [-2.99, -9.08, 20.17], [-10.68, -7.17, 20.83], [-11.81, -11.59, 21.6], [-1.46, -9.48, 22.18], [-0.07, -7.61, 22.71], [-4.16, -11.87, 23.41], [-2.88, -9.93, 24.04], [-10.48, -8.11, 24.42], [-5.59, -0.14, 25.42], [-1.09, -10.15, 25.57], [-0.63, -7.77, 26.9], [-1.41, -5.68, 6.68], [-0.37, -3.95, 7.79], [-7.31, -1.84, 7.51], [-11.92, -0.06, 8.34], [-10.31, -4.32, 8.93], [-8.79, -2.23, 9.64], [-10.68, -0.51, 10.36], [-11.94, -4.8, 10.95], [-7.47, -2.8, 11.85], [0.0, -0.99, 12.32], [-10.24, -5.28, 12.97], [-8.96, -3.37, 13.63], [-10.46, -1.57, 14.09], [0.0, -5.76, 14.93], [-1.71, -3.85, 15.59], [0.0, -1.93, 16.24], [-10.46, -6.12, 17.09], [-8.96, -4.32, 17.55], [-10.24, -2.41, 18.21], [-8.96, -0.5, 18.86], [-1.49, -4.89, 19.33], [0.0, -2.88, 20.17], [-7.69, -0.97, 20.83], [-8.9, -5.31, 21.58], [-10.43, -3.28, 22.39], [-8.91, -1.47, 22.88], [-1.43, -5.72, 23.19], [-0.2, -3.8, 24.03], [-7.38, -2.15, 24.83], [-2.7, -6.65, 25.33], [-11.34, -4.95, 25.95], [-7.66, -4.12, 26.82], [-10.37, -11.88, 6.68], [-9.34, -10.16, 7.79], [-4.32, -8.04, 7.51], [-8.94, -6.27, 8.34], [-7.33, -10.52, 8.93], [-5.8, -8.43, 9.64], [-7.7, -6.72, 10.36], [-8.95, -11.0, 10.95], [-4.48, -9.0, 11.85], [-8.96, -7.2, 12.32], [-7.25, -11.49, 12.97], [-5.98, -9.58, 13.63], [-7.47, -7.77, 14.09], [-8.96, -11.96, 14.93], [-10.68, -10.05, 15.59], [-8.96, -8.14, 16.24], [-7.47, -12.33, 17.09], [-5.98, -10.52, 17.55], [-7.25, -8.61, 18.21], [-5.98, -6.7, 18.86], [-10.46, -11.1, 19.33], [-8.96, -9.08, 20.17], [-4.7, -7.17, 20.83], [-5.94, -11.52, 21.48], [-7.42, -9.47, 22.24], [-5.89, -7.72, 22.85], [-10.24, -12.06, 23.67], [-9.11, -9.96, 23.84], [-4.59, -8.42, 24.76], [-9.87, -11.65, 27.15], [-8.04, -10.15, 25.97], [-5.61, -10.3, 27.1], [-2.83, -8.41, 45.17], [-3.52, -10.48, 45.06], [-11.73, -11.29, 45.07], [-5.23, -9.65, 43.59], [-1.65, -10.89, 43.6], [-1.05, -9.03, 42.24], [-2.24, -0.34, 42.24], [-0.45, -0.96, 40.86], [-4.03, -12.13, 40.87], [-3.44, -10.27, 39.54], [-11.81, -11.51, 39.54], [-2.84, -2.2, 38.16], [-1.64, -10.89, 38.16], [-1.05, -9.03, 36.82], [-2.24, -0.34, 36.82], [-2.84, -8.41, 35.45], [-4.04, -12.13, 35.45], [-3.44, -10.27, 34.11], [-11.81, -11.51, 34.11], [-2.84, -2.22, 32.71], [-1.64, -10.86, 32.72], [-1.1, -9.01, 31.31], [-2.22, -0.34, 31.42], [-0.43, -0.99, 30.03], [-11.21, -9.65, 29.99], [-3.68, -10.35, 28.64], [-11.75, -11.57, 28.68], [-1.71, -10.89, 27.67], [-5.23, -3.44, 45.17], [-5.91, -5.51, 45.06], [-2.17, -6.33, 45.07], [-7.62, -4.68, 43.59], [-4.04, -5.93, 43.6], [-3.44, -4.07, 42.24], [-4.63, -7.79, 42.24], [-2.84, -8.41, 40.86], [-6.42, -7.16, 40.87], [-5.83, -5.3, 39.54], [-2.24, -6.54, 39.54], [-5.23, -9.65, 38.16], [-4.04, -5.92, 38.16], [-3.44, -4.06, 36.82], [-4.63, -7.78, 36.82], [-5.23, -3.44, 35.45], [-6.43, -7.16, 35.45], [-5.83, -5.3, 34.11], [-2.24, -6.54, 34.11], [-5.22, -9.63, 32.73], [-4.01, -5.9, 32.74], [-3.43, -4.09, 31.34], [-4.61, -7.74, 31.41], [-2.93, -8.37, 29.89], [-1.64, -4.7, 29.9], [-6.13, -5.25, 28.61], [-2.23, -6.59, 28.43], [-4.15, -5.64, 27.66], [-10.01, -5.92, 45.17], [-10.69, -8.0, 45.06], [-6.95, -8.81, 45.07], [-0.45, -7.16, 43.59], [-8.82, -8.41, 43.6], [-8.22, -6.55, 42.24], [-9.41, -10.27, 42.24], [-7.62, -10.89, 40.86], [-11.2, -9.65, 40.87], [-10.61, -7.78, 39.54], [-7.02, -9.03, 39.54], [-10.01, -12.13, 38.16], [-8.82, -8.41, 38.16], [-8.22, -6.54, 36.82], [-9.41, -10.27, 36.82], [-10.01, -5.92, 35.45], [-11.21, -9.65, 35.45], [-10.61, -7.78, 34.11], [-7.02, -9.03, 34.11], [-10.02, -12.13, 32.74], [-8.83, -8.41, 32.74], [-8.26, -6.54, 31.43], [-9.44, -10.27, 31.42], [-7.62, -10.88, 30.1], [-6.43, -7.06, 30.11], [-10.69, -7.81, 28.54], [-6.82, -8.99, 28.88], [-8.75, -8.68, 27.77], [-0.44, -0.96, 45.17], [-1.13, -3.03, 45.06], [-9.34, -3.85, 45.07], [-2.84, -2.2, 43.59], [-11.21, -3.45, 43.6], [-10.61, -1.59, 42.24], [-11.8, -5.31, 42.24], [-10.01, -5.92, 40.86], [-1.64, -4.68, 40.87], [-1.05, -2.82, 39.54], [-9.41, -4.06, 39.54], [-0.45, -7.16, 38.16], [-11.21, -3.44, 38.16], [-10.61, -1.58, 36.82], [-11.81, -5.3, 36.82], [-0.45, -0.96, 35.45], [-1.64, -4.68, 35.45], [-1.05, -2.82, 34.11], [-9.41, -4.06, 34.11], [-0.47, -7.17, 32.7], [-11.22, -3.47, 32.71], [-10.61, -1.59, 31.43], [-11.81, -5.33, 31.32], [-9.99, -5.96, 29.94], [-8.77, -2.18, 30.1], [-1.2, -2.72, 28.61], [-9.25, -4.02, 28.74], [-11.23, -3.55, 27.84], [-7.62, -10.89, 45.17], [-8.3, -0.55, 45.06], [-4.56, -1.37, 45.07], [-10.01, -12.13, 43.59], [-6.43, -0.96, 43.6], [-5.83, -11.51, 42.24], [-7.02, -2.82, 42.24], [-5.23, -3.44, 40.86], [-8.81, -2.2, 40.87], [-8.22, -0.34, 39.54], [-4.63, -1.58, 39.54], [-7.62, -4.68, 38.16], [-6.43, -0.96, 38.16], [-5.83, -11.51, 36.82], [-7.02, -2.82, 36.82], [-7.62, -10.89, 35.45], [-8.82, -2.2, 35.45], [-8.22, -0.34, 34.11], [-4.63, -1.58, 34.11], [-7.62, -4.68, 32.74], [-6.42, -0.96, 32.76], [-5.82, -11.52, 31.45], [-6.97, -2.82, 31.43], [-5.26, -3.48, 29.97], [-4.04, -12.18, 30.08], [-8.3, -0.32, 28.72], [-4.5, -1.63, 28.68], [-6.25, -0.54, 27.78]], "largest_force_eV_per_A": 0.057}, "notes_on_the_results": {"warnings": ["GaP's bare levels, and so the dipole, are those of its partly filled plane, and may be far from a real surface's. So may the line-up, where the crystals hardly bond.", "The joined cell has rearranged, moving an atom of Ag in AgAlSe₂ by 2.8 Å, and another search could end elsewhere.", "The crystals have begun to react or mix, and the values include that. These atoms have lost at least half of their shortest bonds to their own crystal, and are bonded to the other: 2 Ag of AgAlSe₂ (from Se to P)."]}, "run_times": ["structure search with the learned potential PET-MAD and D3 (268 atoms): 1,223 s on 16 vCPUs (AMD EPYC).", "r²SCAN+rVV10 potentials and edges of a bulk crystal in our DFT code, 2 runs (2 to 8 atoms): 3 to 6 s each on 16 vCPUs (AMD EPYC).", "HSE06 band edges of a bulk crystal in our DFT code, 2 runs (2 to 8 atoms): 8 to 9 s each on 16 vCPUs (AMD EPYC, Intel Xeon).", "r²SCAN+rVV10 relaxation of a slab in our DFT code, 7 runs (128 to 268 atoms): 130 to 2,391 s each on 16 vCPUs (Intel Xeon).", "r²SCAN+rVV10 single point of a slab in our DFT code, 7 runs (128 to 268 atoms): 83 to 734 s each on 16 vCPUs (AMD EPYC, Intel Xeon)."]}